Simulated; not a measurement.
{"property": "cleavage with guests", "host": "Cu", "host_structure": "fcc", "plane": "(1 1 1)", "guest": "In on Cu sites", "coverage": "4.52 per nm², which is 1 in 4 of the plane's own cells", "series": ["The cleavage of fcc Cu on (1 1 1), with guests on Cu sites, 1 in 4 cells", "The cleavage of fcc Cu on (1 1 1), with In on Cu sites"], "definition": "The guests lie in an ordered sheet at the cut. The work of separation is the energy to part the crystal at a cut, per unit area, and so is the sum of the two new faces' energies. The rigid one moves the two sides apart with no atom relaxed, and the traction is its slope with the opening. The relaxed work's change for each guest is the guest's energy on the new face less that in the crystal, which is the segregation energy in Rice and Wang's theory of embrittlement. A negative one weakens the crystal. The number of guests is fixed, as in a fast fracture, and every cell is neutral. The relaxed work takes them from their lowest form in the crystal to their lowest on a face, and the rigid one parts the crystal as it has relaxed around them. The rigid values are those of one cut. The cut one layer further along, or one that leaves the guests on the other half, can be weaker. Other defects of the same atoms in the crystal, such as an interstitial guest beside a vacancy, weren't searched, and may be lower. The z axis is the plane's normal, so a slab's upper face is (1 1 1).", "method": "r²SCAN in VASP 6.6.1 (a patched build), on 28 sites that are 14.4 Å thick, in a cell of 5.05 × 5.05 Å at 60°, with about 12.5 Å of vacuum once they're apart. The learned potential PET-MAD ranked the plane's cuts, of which r²SCAN's lowest was taken, and searched the clean faces for a reconstruction in this cell. It then relaxed the guest from the faces' outermost Cu sites, and from each sort of Cu site in the crystal, in 22 relaxations. r²SCAN relaxed the lowest forms, and every value and structure here is DFT's. In the crystal the plane's lattice and the cell's lean were held, and its height relaxed on the coarser mesh, so the traction at no opening isn't quite zero. The guest was given no moment of its own in its relaxations. Proposed forms in which a layer peels off, or a whole dense plane of a clean face slides onto other sites, were left out, since in a metastable crystal they begin another phase. The slab's middle, with 4 of its atoms, was held as in the crystal. The rest was relaxed on 36 k-points, and the energy is on 108 k-points, with Methfessel–Paxton smearing of 0.3 eV and, where its faces differ, a dipole correction. A relaxation had that only if the slab has a gap and its two vacuum levels differ by over 1 eV. The closed cell has the same points in the plane, and its cut was opened by lengthening its third vector, with fewer points along that as it opens, which can move the curve's tail by up to 3% of the work. All values are from plane waves to 600 eV and the PAW datasets Cu_GW and In_d_GW. Stresses were corrected for the basis's Pulay stress. The clean cells were run without spin. PBEsol, RPBE and r²SCAN+rVV10 repeated the key energies, and the traction at r²SCAN's peak, as single points on its structures, strained to their own lattices, but for r²SCAN+rVV10, which is on r²SCAN's. The other functionals had the starting moments of r²SCAN's magnetic states, and tried no others. Bader's charges are from critic2. Neighbours are listed out to 3.08 Å, or to 1.22 times the nearest one's distance if that is more, and gaps are those on the k-mesh. There is no spin–orbit coupling, zero-point motion or temperature.", "known_errors": "On the cases calculated so far, the main method missed its check against published measurements, most of them taken from abstracts or at second hand: against solutes' measured enthalpies of segregation to elements' surfaces, the sign was right in 63 of 69. The size was off by 85% (0.33 eV) at the median of 30, and typically 1.7 times the measured one, and the order was right in 87% of the pairs whose measurements differ by over 30%. In a few tests, a finer k-mesh, a thicker slab or single points in a second code, our DFT code, moved a guest's change in the relaxed work by about 0.01 eV, or under 1% of its cell's work. A harder search of 9 random cases moved none by over 0.01 eV. Those forms are included, but a face, or a guest on a site, may have a lower one too. The changes in the rigid work and the traction depend far more on the guest's form, and on how it lies to the cut: with N in AlN, two equally low forms give the first as 0.0 and −1.0 eV. ", "change_in_the_relaxed_work_eV_per_guest": {"r2SCAN": -1.34, "PBEsol": -1.28, "RPBE": -1.07, "r2SCAN+rVV10": -1.34}, "agreement_on_that_change": "The methods agree on the sign. They span 0.27 eV, or 21% of their mean size.", "change_in_the_relaxed_work_percent": {"r2SCAN": -30.8, "PBEsol": -28.3, "RPBE": -33.0, "r2SCAN+rVV10": -26.1}, "change_in_the_rigid_work_eV_per_guest": {"r2SCAN": -0.9, "PBEsol": -0.86, "RPBE": -0.71, "r2SCAN+rVV10": -0.91}, "change_in_the_peak_traction_percent": {"r2SCAN": -19.4, "PBEsol": -17.6, "RPBE": -19.5, "r2SCAN+rVV10": -17.9}, "agreement_on_the_traction's_change": "The methods agree on the sign. They span 1.9 percentage points, or 10% of their mean size.", "relaxed_work_of_separation_J_per_m2": {"with_guests": {"r2SCAN": 2.17, "PBEsol": 2.36, "RPBE": 1.491, "r2SCAN+rVV10": 2.75}, "clean": {"r2SCAN": 3.14, "PBEsol": 3.29, "RPBE": 2.22, "r2SCAN+rVV10": 3.72}}, "peak_traction_GPa": {"with_guests": {"r2SCAN": 17.9, "PBEsol": 19.5, "RPBE": 13.9, "r2SCAN+rVV10": 19.7}, "clean": {"r2SCAN": 22.2, "PBEsol": 23.7, "RPBE": 17.3, "r2SCAN+rVV10": 24.0}}, "cut": {"bonds_broken_in_the_cell": "12 Cu–Cu of 2.53 Å", "outermost_atoms": "4 Cu on both faces", "gap_between_its_atomic_planes_ang": 2.06}, "perfect_crystal_r2SCAN": {"space_group": "Fm-3m (225)", "conventional_cell_to_which_the_indices_refer": {"a_ang": 3.573}, "atoms": [{"element": "Cu", "neighbours_ang": "12 Cu at 2.527", "bader_charge_e": 0.0}]}, "guest_in_the_crystal_r2SCAN": {"distance_from_the_cut's_middle_ang": 1.11, "neighbours_ang": "6 Cu at 2.527, 6 Cu at 2.665", "bader_charge_e": 0.43, "expansion_along_the_normal_ang": 0.26, "starts_on_the_coarser_mesh": [{"start": "one of the search's", "ended": "as the one given"}], "structure": {"cell_ang": [[5.053, 0.0, 0.0], [2.527, 4.376, 0.0], [-2.527, -1.459, 14.704]], "atoms_ang": ["Cu 1.263 0.729 1.088", "Cu 2.523 1.457 3.201", "Cu 3.790 2.188 5.265", "Cu 5.051 2.916 7.329", "Cu 6.317 3.647 9.373", "Cu 7.558 4.364 11.440", "Cu 2.505 2.930 1.163", "Cu 3.790 3.651 3.201", "Cu 5.051 4.378 5.274", "Cu 6.317 5.109 7.329", "Cu 7.576 5.837 9.402", "Cu 8.844 6.590 11.440", "Cu 10.107 7.294 13.654", "Cu 3.790 0.704 1.163", "Cu 5.057 1.457 3.201", "Cu 6.317 2.185 5.274", "Cu 7.583 2.916 7.329", "Cu 8.844 3.643 9.402", "Cu 10.129 4.364 11.440", "Cu 11.370 5.106 13.654", "Cu 5.075 2.930 1.163", "Cu 6.317 3.647 3.230", "Cu 7.583 4.378 5.274", "Cu 8.844 5.106 7.339", "Cu 10.111 5.837 9.402", "Cu 11.370 6.565 11.515", "Cu 12.634 7.294 13.654", "In 8.844 5.106 13.654"]}}, "guest_on_a_face_r2SCAN": {"face": "upper", "height_over_the_host's_outermost_atom_ang": 0.7, "neighbours_ang": "6 Cu at 2.623, 3 Cu at 3.095", "bader_charge_e": 0.36, "work_function_eV": {"upper_face": 4.41, "lower_face": 4.85}, "starts_on_the_coarser_mesh": [{"start": "one of the search's", "ended": "as the one given"}], "structure": {"cell_ang": [[5.053, 0.0, 0.0], [2.527, 4.376, 0.0], [0.0, 0.0, 24.9]], "atoms_ang": ["Cu 1.265 0.729 6.290", "Cu 2.528 1.459 8.332", "Cu 3.791 2.188 10.384", "Cu 5.055 2.917 12.439", "Cu 6.318 3.647 14.501", "Cu 7.586 4.379 16.559", "Cu 2.528 2.917 6.289", "Cu 3.791 3.647 8.332", "Cu 5.054 4.376 10.385", "Cu 6.318 5.106 12.439", "Cu 7.582 5.835 14.507", "Cu 8.845 6.559 16.559", "Cu 10.108 7.294 18.587", "Cu 3.791 0.729 6.289", "Cu 5.055 1.459 8.332", "Cu 6.318 2.188 10.385", "Cu 7.581 2.917 12.439", "Cu 8.845 3.648 14.507", "Cu 10.103 4.379 16.559", "Cu 11.371 5.106 18.587", "Cu 5.055 2.917 6.289", "Cu 6.318 3.647 8.333", "Cu 7.582 4.376 10.385", "Cu 8.845 5.106 12.439", "Cu 10.107 5.835 14.507", "Cu 11.371 6.564 16.550", "Cu 12.634 7.294 18.587", "In 8.845 5.106 19.292"]}}, "clean_slab_r2SCAN": {"work_function_eV": 4.85, "largest_move_from_the_crystal's_sites_ang": 0.03}, "rigid_opening_with_guests_r2SCAN": {"columns": ["opening_ang", "energy_J_per_m2", "traction_GPa"], "rows": ["0 | 0.0 | 0.75", "0.25 | 0.244 | 15.4", "0.45 | 0.587 | 17.9", "0.65 | 0.939 | 16.9", "0.9 | 1.33 | 14.2", "1.4 | 1.884 | 8.53", "2.2 | 2.304 | 2.82", "apart | 2.498 | –"]}, "rigid_opening_clean_r2SCAN": {"columns": ["opening_ang", "energy_J_per_m2", "traction_GPa"], "rows": ["0 | 0.0 | -0.19", "0.25 | 0.274 | 18.7", "0.45 | 0.694 | 22.2", "0.65 | 1.133 | 21.2", "0.9 | 1.622 | 17.8", "1.4 | 2.318 | 10.5", "2.2 | 2.866 | 4.09", "apart | 3.148 | –"]}, "run_times": ["r²SCAN relaxation of the crystal, in VASP (1 atoms): 227 s on 16 vCPUs (AMD EPYC).", "a search of cuts and their faces on the learned potential PET-MAD (7 atoms): 66 s on 16 vCPUs (Intel Xeon).", "r²SCAN relaxation of a slab, in VASP (7 atoms): 104 s on 16 vCPUs (AMD EPYC).", "r²SCAN relaxation of a slab, from a shake, in VASP (7 atoms): 236 s on 16 vCPUs (AMD EPYC).", "a search of faces in a wider cell on the learned potential PET-MAD (28 atoms): 185 s on 16 vCPUs (AMD EPYC).", "r²SCAN relaxation of a slab, in VASP, 2 runs (28 atoms): 208 to 652 s each on 32 vCPUs (AMD EPYC).", "r²SCAN relaxation of a slab, from a shake, in VASP (28 atoms): 1,334 s on 32 vCPUs (AMD EPYC).", "a search of a guest's sites on the learned potential PET-MAD (28 atoms): 93 s on 16 vCPUs (AMD EPYC).", "r²SCAN single point of the closed cell, in VASP, 3 runs (28 atoms): 262 to 1,395 s each on 32 vCPUs (AMD EPYC, Intel Xeon).", "r²SCAN single point of a slab, in VASP, 4 runs (28 atoms): 342 to 915 s each on 32 vCPUs (AMD EPYC).", "r²SCAN single point of a partly opened cut, in VASP, 12 runs (28 atoms): 322 to 821 s each on 32 vCPUs (AMD EPYC, Intel Xeon).", "PBEsol relaxation of the crystal, in VASP (1 atoms): 38 s on 16 vCPUs (AMD EPYC).", "PBEsol single point of the closed cell, in VASP, 2 runs (28 atoms): 421 to 480 s each on 32 vCPUs (AMD EPYC).", "PBEsol single point of a slab, in VASP, 4 runs (28 atoms): 281 to 449 s each on 32 vCPUs (AMD EPYC).", "PBEsol single point of a partly opened cut, in VASP, 2 runs (28 atoms): 206 to 333 s each on 32 vCPUs (AMD EPYC, Intel Xeon).", "RPBE relaxation of the crystal, in VASP (1 atoms): 43 s on 16 vCPUs (AMD EPYC).", "RPBE single point of the closed cell, in VASP, 2 runs (28 atoms): 441 to 733 s each on 32 vCPUs (AMD EPYC).", "RPBE single point of a slab, in VASP, 4 runs (28 atoms): 289 to 436 s each on 32 vCPUs (AMD EPYC, Intel Xeon).", "RPBE single point of a partly opened cut, in VASP, 2 runs (28 atoms): 268 to 291 s each on 32 vCPUs (AMD EPYC, Intel Xeon).", "r²SCAN+rVV10 single point of the closed cell, in VASP, 2 runs (28 atoms): 658 to 982 s each on 32 vCPUs (AMD EPYC, Intel Xeon).", "r²SCAN+rVV10 single point of a slab, in VASP, 4 runs (28 atoms): 476 to 782 s each on 32 vCPUs (AMD EPYC, Intel Xeon).", "r²SCAN+rVV10 single point of a partly opened cut, in VASP, 2 runs (28 atoms): 475 to 689 s each on 32 vCPUs (AMD EPYC).", "r²SCAN relaxation of the crystal with its guest, in VASP (28 atoms): 908 s on 32 vCPUs (AMD EPYC)."]}